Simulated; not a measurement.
{"formula": "K2Ac2Hf3O10", "space_group": "I4/mmm", "property": "Bader charges", "method": {"name": "r²SCAN, with Bader's analysis of the density", "program": "our DFT code", "known_error": "In our tests on over 100 crystals, our DFT code's and VASP's mean charges of an element differed by 0.01 e in the median, and by about 0.3 e at most, in perchlorates, where our DFT code's match a calculation with all the electrons."}, "notes": ["Sites are numbered by element in the order of the structure's list, and are given only where an element's atoms differ by 0.05 e or more.", "A Bader charge is not an oxidation state: in a salt it's usually smaller, and in an alloy it also counts how the atoms share the space.", "Our own script averages the atoms' charges, and gives any maximum of the density on a bond between two like atoms of a non-metal or metalloid to those atoms.", "The values leave out spin–orbit coupling.", "The remaining notes are on the crystal's structure and ground state.", "The gap in r²SCAN is typically 20 to 30% too narrow, by our tests."], "values": {"mean_charges_e": {"K": 0.84, "Ac": 2.29, "Hf": 2.64, "O": -1.42}, "charges_of_unlike_sites_e": {"O1": -1.44, "O2": -1.45, "O3": -1.37, "O4": -1.42}, "mean_basin_volumes_Å3": {"K": 20.4, "Ac": 20.9, "Hf": 10.0, "O": 14.8}}, "structure": {"cell": {"a": 4.082, "c": 31.276}, "sites": [["K", "4e", 0, 0, 0.2873], ["Ac", "4e", 0, 0, 0.4272], ["Hf", "2a", 0, 0, 0], ["Hf", "4e", 0, 0, 0.1416], ["O", "4c", 0, 0.5, 0], ["O", "4e", 0, 0, 0.0657], ["O", "4e", 0, 0, 0.2023], ["O", "8g", 0, 0.5, 0.1264]], "relaxed_in": "r²SCAN", "starting_structure": "a guess, made by putting other elements into another crystal's structure, and relaxing or resizing it with learned potentials"}, "ground_state": {"method": "r²SCAN", "program": "our DFT code", "energy_above_hull_meV_per_atom": 0, "magnetic_order": "none"}, "run_times": {"this_property": ["Our DFT code, r²SCAN single point with Bader charges (17 atoms, 243 k-points): 75 s on 4 vCPUs (Intel Xeon)."]}}